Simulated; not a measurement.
{"formula": "Lu5Y11O24", "space_group": "P1", "property": "orbital make-up of the electronic states", "method": {"name": "r²SCAN, with Löwdin's projections of the states", "program": "our DFT code", "known_error": "In our tests on 61 crystals, our DFT code and VASP agreed within 0.05 eV on a centre and 1 point on a share nine times in ten, but another choice of orbitals often changes a share by 10 to 60% of itself, and typically moves a centre by 0.1 eV, or by 0.3 for an early metal's d and 0.7 for a metal's p."}, "notes": ["Our DFT code projects the states on free atoms' orbitals, made orthogonal by Löwdin's method, and our own script averages over energy, so counts and shares are approximate.", "A shell's centre is the mean energy of the middle 80% of its filled states, over all its element's atoms, and its marks are the means around their 10% and 90% points. Its count includes its share of the bonds, so a formally empty shell has one too.", "What a shell has below the lowest energy that is counted, as in the 2s bands of N, O and F, is left out, so its count can be short.", "Energies are from the valence-band top, and states are counted down to −12 eV. A shell may have gaps between its marks, so its centre is a mean and needn't be a level. Weight in a distant band can pull a mark far out, and the centre too.", "The shares of the highest filled and the lowest empty state are means over any states that are degenerate with them. Those within 0.3 eV can differ, since a flatter band nearby can outweigh that state.", "The d shells of Lu and Y are wide enough to take in part of the neighbours' states, so their weight in the filled states can be too high.", "r²SCAN puts Lu's filled 4f levels too high, so their centre is too shallow, and their share of the highest filled states can be too high.", "These states are calculated without spin–orbit coupling, which would split Lu 4f.", "The remaining notes are on the crystal's structure and ground state.", "The gap in r²SCAN is typically 20 to 30% too narrow, by our tests."], "caution": "Some of these results are doubtful; see the notes after them.", "structure": {"cell": {"a": 9.115, "b": 9.115, "c": 9.115, "alpha": 109.45, "beta": 109.45, "gamma": 109.4}, "sites": [["Lu", "1a", 0, 0, 0], ["Lu", "1a", 0.0328, 0.2825, 0.8169], ["Lu", "1a", 0.2815, 0.8155, 0.0325], ["Lu", "1a", 0.4669, 0.7828, 0.7516], ["Lu", "1a", 0.5298, 0.2812, 0.3147], ["Y", "1a", 0.2167, 0.2501, 0.5328], ["Y", "1a", 0.2493, 0.5306, 0.283], ["Y", "1a", 0.2503, 0.0333, 0.7861], ["Y", "1a", 0.4978, 0.5647, 0.0641], ["Y", "1a", 0.4998, 0.0636, 0.5643], ["Y", "1a", 0.717, 0.7511, 0.5342], ["Y", "1a", 0.7473, 0.0324, 0.2807], ["Y", "1a", 0.7506, 0.5329, 0.7824], ["Y", "1a", 0.782, 0.3127, 0.0326], ["Y", "1a", 0.9677, 0.7827, 0.2491], ["Y", "1a", 0.9994, 0.5007, 0.5035], ["O", "1a", 0.0117, 0.2587, 0.0535], ["O", "1a", 0.0208, 0.5737, 0.2941], ["O", "1a", 0.0229, 0.763, 0.0204], ["O", "1a", 0.2082, 0.7625, 0.7557], ["O", "1a", 0.2177, 0.9899, 0.513], ["O", "1a", 0.2339, 0.5641, 0.0402], ["O", "1a", 0.2641, 0.5053, 0.5282], ["O", "1a", 0.2806, 0.0761, 0.058], ["O", "1a", 0.2895, 0.3028, 0.8152], ["O", "1a", 0.477, 0.486, 0.2706], ["O", "1a", 0.4789, 0.3035, 0.5402], ["O", "1a", 0.4873, 0.8014, 0.512], ["O", "1a", 0.5052, 0.0184, 0.3097], ["O", "1a", 0.5179, 0.7932, 0.0088], ["O", "1a", 0.5205, 0.0599, 0.8253], ["O", "1a", 0.7062, 0.52, 0.0094], ["O", "1a", 0.7186, 0.7767, 0.7992], ["O", "1a", 0.7342, 0.262, 0.2416], ["O", "1a", 0.7602, 0.8047, 0.3249], ["O", "1a", 0.7842, 0.2921, 0.7715], ["O", "1a", 0.7892, 0.5424, 0.5531], ["O", "1a", 0.9763, 0.27, 0.5562], ["O", "1a", 0.9788, 0.0036, 0.7436], ["O", "1a", 0.9885, 0.0451, 0.2478]], "relaxed_in": "r²SCAN", "starting_structure": "a guess, made by putting other elements into another crystal's structure, and relaxing or resizing it with learned potentials"}, "values": {"filled_shells": {"Lu 5d": {"electrons_per_atom": 1.2, "centre_eV": -2.2, "lower_mark_eV": -3.1, "upper_mark_eV": -1.0}, "Lu 4f": {"electrons_per_atom": 14.0, "centre_eV": -1.43, "lower_mark_eV": -1.9, "upper_mark_eV": -0.8}, "Y 4d": {"electrons_per_atom": 1.2, "centre_eV": -2.2, "lower_mark_eV": -3.1, "upper_mark_eV": -1.0}, "O 2p": {"electrons_per_atom": 4.9, "centre_eV": -1.65, "lower_mark_eV": -2.9, "upper_mark_eV": -0.4}}, "shares_within_0.3_eV_of_the_valence_band_top_percent": {"O 2p": 78, "Lu 4f": 17, "Y 4d": 2, "Lu 5d": 1, "the rest": 2}, "shares_within_0.3_eV_of_the_conduction_band_bottom_percent": {"Y 4d": 19, "O 2p": 8, "Lu 5d": 3, "the rest": 69}, "shares_of_the_highest_filled_state_percent": {"O 2p": 81, "Lu 4f": 16, "Y 4d": 1, "the rest": 2}, "shares_of_the_lowest_empty_state_percent": {"Y 4d": 16, "O 2p": 6, "Lu 5d": 3, "the rest": 76}}, "ground_state": {"method": "r²SCAN", "program": "our DFT code", "energy_above_hull_meV_per_atom": 2, "magnetic_order": "none"}, "notes_on_the_results": {"notes": ["The rest of the states lies in shells that aren't named, such as most elements' outer s, or in no orbital, as between the atoms. At the conduction-band bottom it is so large that the named shells are a poor description. Most metals' empty p shells aren't projected on, so their neighbours' counts and shares take in part of that weight."]}, "run_times": {"this_property": ["Our DFT code, r²SCAN single point with density of states (40 atoms, 4×4×4 k-mesh, 8×8×8 k-mesh for the density of states): 14 min on 16 vCPUs (AMD EPYC)."]}}